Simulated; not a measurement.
{"subject": "Diffusion of C along the Σ7 (321)[-111] symmetric tilt boundary of Au (fcc)", "series": ["Solutes and the host's own atoms diffusing along the Σ7 (321)[-111] symmetric tilt boundary of Au (fcc), in which the moving element changes", "Diffusion of C along grain boundaries of Au (fcc), in which the boundary changes", "Diffusion of C along the Σ7 (321)[-111] symmetric tilt boundary of metals, in which the host changes"], "method": "Plane-wave PAW r²SCAN, at a cutoff of 420 eV, with no spin–orbit coupling, zero-point energy, tunnelling or entropy. The periodic cell has 132 sites and one defect, 9.2 Å from its images. Its size is fixed, as are the atoms at its second boundary, 12.4 Å away. The perfect crystal's cell has 108 sites, and meshes that are about as dense. A learned potential proposed the defect's forms and the hops between them, some of several atoms at once, within about 4.5 Å of the boundary. An optimiser of ours then relaxed on r²SCAN's forces the forms that might be lowest, and the forms and saddles of the lowest routes, aiming at 0.03 eV/Å, on 4 k-points and with a Gaussian smearing of 0.25 eV. Those runs had no spin. For some lesser hop it found only a path that stays under the route's top, and no saddle. Hops in which atoms pass from site to site in a ring round the cell were left out. Each relaxed hop was traced from end to end, in steps that move no atom by more than about 1 Å, so a short one may have no points but its ends and its top. No frequencies were calculated. Each energy is a single point on 24 k-points, with a search for lower electronic states, extrapolated from a smearing of 0.15 eV. There the program solves a few k-points and interpolates to the rest, and the search's trials take a coarser mesh. The other methods are such single points on r²SCAN's deciding structures, on 24 k-points, scaled to their own volume of Au: PBEsol (390 eV, lengths × 0.9893) and RPBE (390 eV, lengths × 1.0183). Lengths, charges and moments are r²SCAN's. A route is a chain of hops that carries C on without end, at least partly along the named direction, and its migration barrier is its highest point over that defect's lowest form. Each activation energy counts from the lowest state in its own cell, so where the boundary binds the mover it can have a higher one than the crystal and still carry more. An activation energy adds the cost of forming that defect from the lowest state of C in the same cell, with the host's atoms taken from or given to the perfect crystal. C was made to travel only as an interstitial.", "known_errors": "In random cases without a gap, a second search, twice as hard and on another potential, changed the easiest direction's value by 0.03 eV on average (2% of the mean value), and by over 0.1 eV in 4 of 32, and the other direction's by 0.02 eV on average (1% of the mean value), and by over 0.1 eV in 3 of 32. In tests, mostly of metals' grain boundaries, a new search in a cell of about twice the area changed the easiest direction's value by 0.15 eV on average (8% of the mean value), and by over 0.1 eV in 7 of 12, and the other direction's by 0.13 eV on average (6% of the mean value), and by over 0.1 eV in 3 of 11. One ordered boundary or interface at 0 K isn't a real one, which is more disordered and has many routes.", "lab_check": "This sort missed its lab check, of activation energies in metals. Differences between guests in one metal were off by 0.41 eV, or 148% of their measured size. Differences between metals' self-diffusion were off by 0.50 eV, or 54% of their measured size. Most guests' measurements are of the triple product, which includes segregation, and were compared with the route's top over the guest in the perfect crystal. The median of three of our higher-energy boundaries stood for a polycrystal. Each was taken in its easiest direction, though a real polycrystal needs the harder ones too.", "clean_boundary": {"method": "r²SCAN", "crystal": "fcc", "sigma": 7, "disorientation_deg": 38.21, "energy_J_m2": 0.347, "excess_volume_A": 0.29, "work_of_separation_J_m2": 1.75, "roomiest_hole_radius_A": 2.3, "roomiest_hole_radius_in_the_bulk_A": 2.06, "repeat_in_coincidence_cells": 1, "found_by": "A search of 2,826 trials on interatomic potentials, ranked by the learned PET-MAD, varied the grains' slide, the boundary's number of atoms and its repeat, at the crystal's composition. r²SCAN relaxed the lowest candidates, and this is the lowest of those that ended soundly, or the simplest that ties with it."}, "in_the_perfect_crystal": [{"defect": "C on a site", "searched": {"PET-MAD": {"starts": 5, "forms": 2}, "r²SCAN": {"forms": 2}}, "forms": [{"form": "A", "C": {"neighbours_A": {"Au": [2.07, 2.12, 2.12, 2.13, 2.13]}, "next_atom_beyond_those_A": 3.44, "Voronoi_volume_A3": 12.8, "from_the_nearest_Au_site_A": 1.85, "Bader_charge_e": -0.42}, "over_the_lowest_form_eV": {"r²SCAN": 0.0}}], "lowest_form_over_the_lowest_state_of_C_here_eV": {"r²SCAN": 0.23, "PBEsol": 0.26, "RPBE": 0.13}}, {"defect": "C as an interstitial", "searched": {"PET-MAD": {"starts": 23, "forms": 2, "paths": 8}, "r²SCAN": {"forms": 2, "paths": 1}}, "forms": [{"form": "A", "C": {"neighbours_A": {"Au": [2.03, 2.03, 2.03, 2.03]}, "next_atom_beyond_those_A": 3.43, "Voronoi_volume_A3": 12.5, "Bader_charge_e": -0.35}, "over_the_lowest_form_eV": {"r²SCAN": 0.0}}, {"form": "B", "C": {"neighbours_A": {"Au": [2.18, 2.18, 2.18, 2.18, 2.18, 2.18]}, "next_atom_beyond_those_A": 3.6, "Voronoi_volume_A3": 10.4, "Bader_charge_e": -0.49}, "over_the_lowest_form_eV": {"r²SCAN": 0.18}}], "lowest_form_over_the_lowest_state_of_C_here_eV": {"r²SCAN": 0.0, "PBEsol": 0.0, "RPBE": 0.0}, "main_hops": [{"hop": 1, "between_forms": ["A", "B"], "atoms_that_move_A": [["C", 1.78]], "C_at_the_top": {"neighbours_A": {"Au": [2.02, 2.03, 2.03]}, "next_atom_beyond_those_A": 2.61, "Voronoi_volume_A3": 11.8, "Bader_charge_e": -0.41}, "top_over_its_two_ends_eV": {"r²SCAN": [0.52, 0.35]}, "top_over_the_lowest_form_eV": {"r²SCAN": 0.52}}], "lowest_route_in_any_direction": {"hops_in_a_repeat": 2, "repeat_A": 2.91, "highest_hop": 1, "migration_barrier_eV": {"r²SCAN": 0.52, "PBEsol": 0.52, "RPBE": 0.49}}}], "at_the_boundary": [{"defect": "C on a site", "searched": {"PET-MAD": {"starts": 24, "forms": 8}, "r²SCAN": {"forms": 3}}, "forms": [{"form": "A", "C": {"height_A": 0.18, "neighbours_A": {"Au": [2.06, 2.15, 2.15, 2.18, 2.21]}, "next_atom_beyond_those_A": 3.5, "Voronoi_volume_A3": 12.6, "from_the_nearest_Au_site_A": 1.67, "Bader_charge_e": -0.4}, "host_atoms_well_off_their_sites": 1, "over_the_lowest_form_eV": {"r²SCAN": 0.0}}], "lowest_form_over_the_lowest_state_of_C_here_eV": {"r²SCAN": 0.36, "PBEsol": 0.42, "RPBE": 0.28}}, {"defect": "C as an interstitial", "searched": {"PET-MAD": {"starts": 80, "forms": 29, "paths": 607}, "r²SCAN": {"forms": 13, "paths": 11, "further_tops_looked_at": 34}}, "forms": [{"form": "A", "C": {"height_A": 0.01, "neighbours_A": {"Au": [2.08, 2.11, 2.12, 2.14, 2.17]}, "next_atom_beyond_those_A": 3.5, "Voronoi_volume_A3": 12.2, "Bader_charge_e": -0.42}, "over_the_lowest_form_eV": {"r²SCAN": 0.0}}, {"form": "B", "C": {"height_A": 0.55, "neighbours_A": {"Au": [2.09, 2.1, 2.13, 2.15, 2.16]}, "next_atom_beyond_those_A": 3.35, "Voronoi_volume_A3": 12.1, "Bader_charge_e": -0.42}, "over_the_lowest_form_eV": {"r²SCAN": 0.11}}, {"form": "C", "C": {"height_A": 1.57, "neighbours_A": {"Au": [2.06, 2.06, 2.07, 2.2, 2.24]}, "next_atom_beyond_those_A": 3.16, "Voronoi_volume_A3": 11.7, "Bader_charge_e": -0.41}, "over_the_lowest_form_eV": {"r²SCAN": 0.27}}, {"form": "D", "C": {"height_A": 1.04, "neighbours_A": {"Au": [2.08, 2.11, 2.12, 2.14, 2.16]}, "next_atom_beyond_those_A": 3.28, "Voronoi_volume_A3": 12.0, "Bader_charge_e": -0.41}, "over_the_lowest_form_eV": {"r²SCAN": 0.28}}, {"form": "E", "C": {"height_A": 0.46, "neighbours_A": {"Au": [2.06, 2.06, 2.07, 2.12]}, "next_atom_beyond_those_A": 3.1, "Voronoi_volume_A3": 12.9, "Bader_charge_e": -0.36}, "over_the_lowest_form_eV": {"r²SCAN": 0.39}}, {"form": "F", "C": {"height_A": 0.86, "neighbours_A": {"Au": [2.04, 2.17, 2.17, 2.17, 2.22]}, "next_atom_beyond_those_A": 3.32, "Voronoi_volume_A3": 12.3, "Bader_charge_e": -0.42}, "over_the_lowest_form_eV": {"r²SCAN": 0.41}}, {"form": "G", "C": {"height_A": 2.35, "neighbours_A": {"Au": [2.08, 2.15, 2.16, 2.17, 2.25]}, "next_atom_beyond_those_A": 2.88, "Voronoi_volume_A3": 11.7, "Bader_charge_e": -0.42}, "over_the_lowest_form_eV": {"r²SCAN": 0.61}}], "lowest_form_over_the_lowest_state_of_C_here_eV": {"r²SCAN": 0.0, "PBEsol": 0.0, "RPBE": 0.0}, "main_hops": [{"hop": 1, "between_forms": ["A", "B"], "atoms_that_move_A": [["C", 1.94]], "C_at_the_top": {"height_A": 0.41, "neighbours_A": {"Au": [2.05, 2.06, 2.1, 2.11]}, "next_atom_beyond_those_A": 2.55, "Voronoi_volume_A3": 12.2, "Bader_charge_e": -0.4}, "top_over_its_two_ends_eV": {"r²SCAN": [0.42, 0.32]}, "top_over_the_lowest_form_eV": {"r²SCAN": 0.42}}, {"hop": 2, "between_forms": ["A", "C"], "atoms_that_move_A": [["C", 1.97]], "C_at_the_top": {"height_A": 0.8, "neighbours_A": {"Au": [2.02, 2.04, 2.05, 2.21, 2.48]}, "next_atom_beyond_those_A": 3.11, "Voronoi_volume_A3": 12.0, "Bader_charge_e": -0.39}, "top_over_its_two_ends_eV": {"r²SCAN": [0.61, 0.34]}, "top_over_the_lowest_form_eV": {"r²SCAN": 0.61}}, {"hop": 3, "between_forms": ["G", "B"], "atoms_that_move_A": [["C", 1.86]], "C_at_the_top": {"height_A": 1.65, "neighbours_A": {"Au": [2.07, 2.09, 2.12, 2.2]}, "next_atom_beyond_those_A": 2.56, "Voronoi_volume_A3": 12.0, "Bader_charge_e": -0.4}, "top_over_its_two_ends_eV": {"r²SCAN": [0.06, 0.56]}, "top_over_the_lowest_form_eV": {"r²SCAN": 0.67}}, {"hop": 4, "between_forms": ["D", "F"], "atoms_that_move_A": [["C", 1.63]], "C_at_the_top": {"height_A": 0.8, "neighbours_A": {"Au": [2.04, 2.08, 2.11, 2.4, 2.41]}, "next_atom_beyond_those_A": 2.81, "Voronoi_volume_A3": 12.7, "Bader_charge_e": -0.41}, "top_over_its_two_ends_eV": {"r²SCAN": [0.39, 0.26]}, "top_over_the_lowest_form_eV": {"r²SCAN": 0.67}}, {"hop": 5, "between_forms": ["F", "E"], "atoms_that_move_A": [["C", 1.91]], "C_at_the_top": {"height_A": 0.19, "neighbours_A": {"Au": [1.96, 1.98, 2.0]}, "next_atom_beyond_those_A": 2.95, "Voronoi_volume_A3": 15.2, "Bader_charge_e": -0.28}, "top_over_its_two_ends_eV": {"r²SCAN": [0.27, 0.29]}, "top_over_the_lowest_form_eV": {"r²SCAN": 0.68}}], "lowest_route_along_[-111]": {"hops_in_a_repeat": 8, "repeat_A": {"[-111]": 7.14, "[1-45]": 0.0}, "highest_hop": 3, "migration_barrier_eV": {"r²SCAN": 0.67, "PBEsol": 0.7, "RPBE": 0.62}}, "lowest_route_along_[1-45]": {"hops_in_a_repeat": 8, "repeat_A": {"[-111]": 4.76, "[1-45]": 4.46}, "highest_hop": 5, "migration_barrier_eV": {"r²SCAN": 0.68, "PBEsol": 0.78, "RPBE": 0.62}}}], "result": {"in the perfect crystal": {"carried_in_r²SCAN_by": "C as an interstitial", "activation_energy_eV": {"r²SCAN": 0.52, "PBEsol": 0.52, "RPBE": 0.49}}, "along [-111]": {"carried_in_r²SCAN_by": "C as an interstitial", "activation_energy_eV": {"r²SCAN": 0.67, "PBEsol": 0.7, "RPBE": 0.62}}, "along [1-45]": {"carried_in_r²SCAN_by": "C as an interstitial", "activation_energy_eV": {"r²SCAN": 0.68, "PBEsol": 0.78, "RPBE": 0.62}}, "segregation_energy_eV_negative_if_bound": {"r²SCAN": -0.76, "PBEsol": -0.95, "RPBE": -0.63}, "easiest_top_over_the_lowest_state_in_the_perfect_crystal_eV": {"r²SCAN": -0.09, "PBEsol": -0.25, "RPBE": -0.02}, "easiest_direction_less_the_perfect_crystal_eV": {"r²SCAN": 0.14, "PBEsol": 0.19, "RPBE": 0.12}, "agreement": "The methods agree on the sign. In r²SCAN, PBEsol and RPBE the activation energy is higher along the boundary. They span 0.07 eV, or 37% of the largest.", "with_the_segregation_energy_counted": {"about": "That difference plus the segregation energy is the change in the activation energy of the flux of C, while it's dilute and in equilibrium with the perfect crystal. A strongly bound one soon fills its sites, and then gains less.", "easiest_direction_less_the_perfect_crystal_eV": {"r²SCAN": -0.62, "PBEsol": -0.77, "RPBE": -0.51}, "agreement": "The methods agree on the sign. In r²SCAN, PBEsol and RPBE that flux has a lower activation energy along the boundary. They span 0.26 eV, or 34% of the largest."}, "log10_rates": {"about": "The common logarithm of (kT/h) exp(−E/kT), per second, with that activation energy as E. The prefactor is assumed, and entropies and correlation are left out, so it may be off by a few powers of ten.", "at_100_C": {"easiest direction": {"r²SCAN": 3.8, "PBEsol": 3.4, "RPBE": 4.5, "spread": 1.1}, "perfect crystal": {"r²SCAN": 5.9, "PBEsol": 5.9, "RPBE": 6.3, "spread": 0.4}}, "at_400_C": {"easiest direction": {"r²SCAN": 8.1, "PBEsol": 7.9, "RPBE": 8.5, "spread": 0.6}, "perfect crystal": {"r²SCAN": 9.3, "PBEsol": 9.3, "RPBE": 9.5, "spread": 0.2}}}}, "structures": {"of": "C as an interstitial, at the boundary, relaxed in r²SCAN", "cell_A": [[9.5251, -4.4549, 0.0], [2.3813, 8.9099, 0.0], [0.0, 0.0, 24.8377]], "boundary_at_z_A": 12.42, "symbols": "Au Au Au Au Au Au Au Au Au Au Au Au Au Au Au Au Au Au Au Au Au Au Au Au Au Au Au Au Au Au Au Au Au Au Au Au Au Au Au Au Au Au Au Au Au Au Au Au Au Au Au Au Au Au Au Au Au Au Au Au Au Au Au Au Au Au Au Au Au Au Au Au Au Au Au Au Au Au Au Au Au Au Au Au Au Au Au Au Au Au Au Au Au Au Au Au Au Au Au Au Au Au Au Au Au Au Au Au Au Au Au Au Au Au Au Au Au Au Au Au Au Au Au Au Au Au Au Au Au Au Au Au C", "lowest_form_A": [[4.02, 5.6, 0.6], [1.84, 7.3, 1.0], [1.71, 4.18, 1.45], [-1.86, 4.18, 23.39], [0.65, 2.84, 23.84], [0.44, 5.6, 24.24], [11.16, 5.6, 0.6], [8.98, 7.3, 1.0], [8.85, 4.18, 1.45], [5.28, 4.18, 23.39], [7.79, 2.84, 23.84], [7.59, 5.6, 24.24], [8.78, 10.05, 0.6], [6.6, 11.75, 1.0], [6.47, 8.64, 1.45], [2.9, 8.64, 23.39], [5.41, 7.3, 23.84], [5.21, 10.05, 24.24], [-0.6, 5.85, 2.0], [-0.58, 3.07, 2.64], [4.19, 4.63, 3.24], [1.8, 6.18, 3.67], [1.82, 3.33, 4.24], [-0.55, 4.94, 4.82], [-0.57, 2.07, 5.39], [1.83, 8.12, 5.92], [1.83, 5.25, 6.44], [1.84, 2.38, 6.98], [-0.56, 3.96, 7.57], [4.22, 5.59, 8.13], [1.87, 7.18, 8.64], [1.85, 4.24, 9.13], [-0.52, 5.88, 9.72], [-0.55, 3.08, 10.4], [4.36, 4.73, 10.88], [1.9, 6.1, 11.24], [2.17, 3.33, 11.87], [-1.97, 3.39, 13.08], [0.49, 1.59, 13.42], [0.6, 5.0, 13.63], [2.93, 3.04, 14.55], [2.93, 5.83, 15.05], [-1.81, 4.36, 15.68], [0.55, 2.76, 16.12], [0.58, 5.59, 16.65], [2.94, 3.99, 17.27], [2.96, 6.86, 17.83], [0.58, 0.82, 18.39], [0.58, 3.68, 18.9], [0.58, 6.54, 19.44], [2.98, 4.96, 20.01], [-1.79, 3.35, 20.58], [0.59, 1.74, 21.16], [0.6, 4.64, 21.6], [2.98, 3.08, 22.2], [2.97, 5.86, 22.83], [6.55, 5.86, 2.0], [6.56, 3.07, 2.65], [11.33, 4.63, 3.24], [8.95, 6.18, 3.68], [8.96, 3.33, 4.24], [6.6, 4.94, 4.82], [6.57, 2.07, 5.39], [8.97, 8.1, 5.93], [8.97, 5.25, 6.45], [8.98, 2.39, 6.97], [6.59, 3.96, 7.58], [11.36, 5.6, 8.14], [9.01, 7.16, 8.71], [9.0, 4.26, 9.15], [6.63, 5.87, 9.73], [6.67, 3.1, 10.48], [11.47, 4.68, 10.87], [8.94, 5.96, 11.38], [9.24, 3.25, 11.86], [5.36, 3.37, 13.05], [7.56, 1.75, 13.41], [7.78, 4.74, 13.81], [10.11, 3.15, 14.53], [10.07, 5.91, 15.09], [5.34, 4.33, 15.67], [7.71, 2.77, 16.12], [7.72, 5.59, 16.7], [10.1, 4.0, 17.28], [10.11, 6.87, 17.84], [7.74, 0.83, 18.38], [7.73, 3.67, 18.9], [7.72, 6.54, 19.45], [10.12, 4.97, 20.02], [5.36, 3.34, 20.58], [7.73, 1.74, 21.16], [7.74, 4.64, 21.6], [10.12, 3.08, 22.19], [10.12, 5.86, 22.84], [4.17, 10.31, 2.0], [4.18, 7.52, 2.64], [8.95, 9.08, 3.24], [6.57, 10.64, 3.68], [6.58, 7.79, 4.24], [4.22, 9.4, 4.81], [4.2, 6.53, 5.39], [6.59, 12.56, 5.94], [6.59, 9.71, 6.45], [6.61, 6.84, 6.98], [4.21, 8.43, 7.57], [8.98, 10.04, 8.12], [6.64, 11.63, 8.7], [6.61, 8.72, 9.15], [4.24, 10.31, 9.74], [4.31, 7.55, 10.45], [9.05, 9.23, 10.84], [6.59, 10.49, 11.37], [6.86, 7.76, 11.84], [3.06, 7.76, 13.04], [5.28, 6.13, 13.39], [5.4, 9.18, 13.82], [7.63, 7.51, 14.52], [7.69, 10.31, 15.08], [2.98, 8.78, 15.67], [5.3, 7.19, 16.14], [5.33, 10.03, 16.7], [7.7, 8.44, 17.28], [7.73, 11.32, 17.83], [5.34, 5.27, 18.38], [5.34, 8.12, 18.91], [5.34, 11.0, 19.45], [7.75, 9.42, 20.01], [2.97, 7.8, 20.59], [5.35, 6.19, 21.16], [5.36, 9.09, 21.6], [7.74, 7.53, 22.2], [7.74, 10.32, 22.83], [0.07, 3.36, 12.41]], "top_of_the_easiest_route_A": [[4.02, 5.6, 0.6], [1.84, 7.3, 1.0], [1.71, 4.18, 1.45], [-1.86, 4.18, 23.39], [0.65, 2.84, 23.84], [0.44, 5.6, 24.24], [11.16, 5.6, 0.6], [8.98, 7.3, 1.0], [8.85, 4.18, 1.45], [5.28, 4.18, 23.39], [7.79, 2.84, 23.84], [7.59, 5.6, 24.24], [8.78, 10.05, 0.6], [6.6, 11.75, 1.0], [6.47, 8.64, 1.45], [2.9, 8.64, 23.39], [5.41, 7.3, 23.84], [5.21, 10.05, 24.24], [-0.59, 5.86, 2.0], [-0.58, 3.07, 2.65], [4.19, 4.64, 3.23], [1.81, 6.21, 3.68], [1.82, 3.35, 4.23], [-0.53, 4.97, 4.82], [-0.56, 2.1, 5.4], [1.85, 8.13, 6.0], [1.84, 5.3, 6.45], [1.84, 2.42, 6.96], [-0.53, 4.02, 7.58], [4.25, 5.58, 8.04], [1.93, 7.17, 8.9], [1.84, 4.33, 9.14], [-0.58, 6.01, 9.71], [-0.5, 3.28, 10.47], [4.22, 4.87, 10.93], [1.2, 5.95, 11.9], [2.05, 3.32, 11.87], [-1.77, 3.35, 13.06], [0.49, 1.67, 13.42], [0.55, 4.53, 14.12], [2.98, 3.03, 14.48], [2.91, 5.84, 15.04], [-1.85, 4.31, 15.71], [0.56, 2.65, 16.2], [0.56, 5.58, 16.75], [2.94, 3.96, 17.26], [2.96, 6.83, 17.82], [0.58, 0.77, 18.37], [0.57, 3.64, 18.92], [0.58, 6.54, 19.46], [2.98, 4.94, 20.01], [-1.79, 3.33, 20.6], [0.59, 1.72, 21.16], [0.59, 4.63, 21.6], [2.98, 3.07, 22.19], [2.97, 5.86, 22.84], [6.55, 5.86, 2.0], [6.56, 3.08, 2.64], [11.34, 4.63, 3.26], [8.96, 6.2, 3.67], [8.98, 3.35, 4.25], [6.6, 4.97, 4.81], [6.6, 2.1, 5.37], [8.99, 8.15, 5.91], [8.99, 5.29, 6.42], [9.02, 2.43, 6.98], [6.61, 4.01, 7.55], [11.36, 5.62, 8.15], [9.02, 7.25, 8.62], [9.0, 4.35, 9.11], [6.58, 5.94, 9.72], [6.5, 3.18, 10.38], [11.42, 4.97, 10.97], [8.96, 6.23, 11.23], [8.95, 3.58, 11.79], [5.48, 3.38, 12.98], [7.72, 1.68, 13.38], [7.74, 4.75, 13.96], [10.06, 3.04, 14.42], [10.08, 5.84, 15.07], [5.32, 4.3, 15.66], [7.71, 2.72, 16.12], [7.7, 5.58, 16.73], [10.08, 3.97, 17.25], [10.09, 6.84, 17.85], [7.72, 0.81, 18.4], [7.72, 3.65, 18.9], [7.71, 6.53, 19.46], [10.12, 4.95, 20.01], [5.35, 3.33, 20.58], [7.73, 1.73, 21.17], [7.74, 4.63, 21.6], [10.12, 3.08, 22.2], [10.12, 5.86, 22.84], [4.16, 10.31, 2.0], [4.18, 7.54, 2.64], [8.96, 9.1, 3.23], [6.57, 10.65, 3.66], [6.59, 7.81, 4.24], [4.22, 9.42, 4.82], [4.2, 6.57, 5.37], [6.6, 12.57, 5.89], [6.6, 9.74, 6.44], [6.61, 6.89, 6.98], [4.22, 8.45, 7.6], [8.99, 10.1, 8.11], [6.61, 11.68, 8.67], [6.67, 8.8, 9.15], [4.22, 10.47, 9.7], [4.41, 7.84, 10.5], [9.08, 9.3, 10.94], [6.54, 10.53, 11.39], [6.85, 7.81, 11.89], [3.03, 7.79, 12.96], [5.29, 6.16, 13.44], [5.36, 9.18, 13.83], [7.69, 7.53, 14.52], [7.71, 10.32, 15.0], [2.93, 8.71, 15.62], [5.31, 7.18, 16.13], [5.34, 10.01, 16.68], [7.69, 8.44, 17.28], [7.72, 11.3, 17.81], [5.33, 5.25, 18.38], [5.33, 8.1, 18.9], [5.34, 10.98, 19.43], [7.74, 9.41, 20.01], [2.97, 7.78, 20.58], [5.34, 6.18, 21.16], [5.36, 9.08, 21.6], [7.74, 7.53, 22.2], [7.73, 10.32, 22.84], [2.85, 6.48, 10.77]]}, "run_times": ["search for forms and paths on the learned potential PET-MAD, 21 runs (108 to 133 atoms): 2 to 1,187 s each on 8 vCPUs (AMD EPYC, AMD EPYC 9755, Intel Xeon).", "search for forms and paths on the learned potential PET-MAD, 2 runs (108 to 133 atoms): 22 to 6,269 s each on 16 vCPUs (AMD EPYC, AMD EPYC 9755).", "force constants on the learned potential PET-MAD, from which DFT's optimiser starts, 15 runs (108 to 133 atoms): 31 to 199 s each on 8 vCPUs (AMD EPYC, AMD EPYC 9755, Intel Xeon).", "r²SCAN relaxations of forms, paths and saddles in the DFT code, 20 runs (108 to 133 atoms): 11 to 129 s each on one H100.", "r²SCAN single point, with a search for lower electronic states, in the DFT code, 17 runs (108 to 133 atoms): 33 to 44 s each on one H100.", "PBEsol stresses of the perfect crystal, for its lattice, in the DFT code (1 atoms): 5 s on 16 vCPUs (AMD EPYC).", "PBEsol single point, with a search for lower electronic states, in the DFT code, 9 runs (108 to 133 atoms): 20 to 33 s each on one H100.", "RPBE stresses of the perfect crystal, for its lattice, in the DFT code (1 atoms): 8 s on 16 vCPUs (AMD EPYC).", "RPBE single point, with a search for lower electronic states, in the DFT code, 9 runs (108 to 133 atoms): 13 to 32 s each on one H100.", "r²SCAN single point, with a search for lower electronic states, in the DFT code, 2 runs (108 to 132 atoms): 30 to 33 s each on one H200.", "PBEsol single point, with a search for lower electronic states, in the DFT code (132 atoms): 24 s on one H200.", "RPBE single point, with a search for lower electronic states, in the DFT code (132 atoms): 25 s on one H200.", "r²SCAN relaxations of forms, paths and saddles in the DFT code, 4 runs (108 to 109 atoms): 306 to 1,621 s each on 8 vCPUs (AMD EPYC 9755).", "PBEsol single point, with a search for lower electronic states, in the DFT code (108 atoms): 136 s on 16 vCPUs (AMD EPYC).", "RPBE single point, with a search for lower electronic states, in the DFT code (108 atoms): 125 s on 16 vCPUs (AMD EPYC)."]}